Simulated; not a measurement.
{"formula": "Ra2VSe4", "space_group": "P2_1/m", "property": "magnetic ground state among collinear orders", "method": {"name": "r²SCAN+rVV10", "program": "dft", "known_error": "On insulators without a U in our tests, it told rightly whether a magnet has a net moment or is an antiferromagnet in 124 of 135, missed measured ordered moments by 0.4 μB on average, and gave an order to 9 of 22 that really have none."}, "notes": ["The moments are spins alone, and a site's is that within a sphere whose radius is about 0.4 of its atom's shortest bond.", "The values with spin–orbit coupling rest on a further run, with no atom moved and the spins started along c. All the others leave it out.", "Nearly all the compounds of Ra from which the hull is built are copies of like elements' compounds, so a missing competing phase is likelier than usual.", "Without a U, the gap in r²SCAN+rVV10 of a compound with moments on an open d shell can be several times too narrow."], "caution": "Some of these results are doubtful; see the notes after them.", "values": {"magnetic_order": "antiferromagnetic", "kind_of_order_is_decided_in_this_method": true, "net_moment_μB_per_formula_unit": 0.0, "site_moments_μB": {"V": [0.97, -0.97]}, "with_spin_orbit": {"sizes_of_spin_moments_μB": {"V": 0.97}}, "without_it_on_the_same_k_points": {"sizes_of_spin_moments_μB": {"V": 0.97}}, "list_of_orders": [{"order": "the ground state's order (spins opposed in half of the V–V pairs at 6.04 Å, half at 6.23 Å, half at 6.71 Å and all at 6.97 Å)", "energy_meV_per_magnetic_atom": -1.9}, {"order": "spins opposed in half of the V–V pairs at 6.04 Å, half at 6.23 Å, half at 6.71 Å and none at 6.97 Å", "energy_meV_per_magnetic_atom": -1.3}, {"order": "parallel spins", "energy_meV_per_magnetic_atom": 0}, {"order": "spins opposed in all of the V–V pairs at 6.04 Å, none at 6.23 Å, none at 6.71 Å and all at 6.97 Å", "energy_meV_per_magnetic_atom": 0.4}]}, "structure": {"cell": {"a": 6.969, "b": 7.007, "c": 9.655, "beta": 109.92}, "sites": [["Ra", "2e", 0.1824, 0.25, 0.4089], ["Ra", "2e", 0.2948, 0.25, 0.9665], ["V", "2e", 0.69, 0.25, 0.78], ["Se", "2e", 0.8485, 0.25, 0.0391], ["Se", "2e", 0.9133, 0.25, 0.6461], ["Se", "4f", 0.4689, 0.507, 0.7147]], "relaxed_in": "r²SCAN+rVV10", "starting_structure": "a guess, made by putting other elements into another crystal's structure, with its cell estimated from like compounds, by learned potentials and a fit to DFT's volumes"}, "ground_state": {"method": "r²SCAN+rVV10", "program": "dft", "energy_above_hull_meV_per_atom": 5}, "notes_on_the_results": {"notes": ["By their coarse meshes of k-points, the list's energies can be several meV off.", "Spins are opposed in half of the V–V pairs at 6.04 Å and in half at 6.23 Å. The spins form alternating (110) layers, 4.8 Å apart. With its spins parallel, the net moment is 1.00 μB per formula unit, which counts the spin outside the spheres too.", "This is the lowest state found from 11 collinear starts. The list's distances and energies, per V, are from rougher runs with fewer k-points, on the structure relaxed from parallel spins. With the full k-points, and relaxed only where that promised a gain, this state lies 1.9 meV per V below parallel spins. Relaxing this order promised next to no gain, so its structure is the one to which the parallel start relaxed. The list leaves out further states, from +0.5 up. In the list, the state at 0 is a metal."]}}